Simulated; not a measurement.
{"reaction": "RuF5 + HBr → RuBrF4 + HF", "what": "Protolysis in the gas: the Br of HBr takes the place of F on Ru, and that leaves with its H.", "about": "One reaction of two uncharged molecules in the gas. The first is a precursor for atomic layer or chemical vapour deposition, a fragment of one or the product of its earlier exchanges, and the other a co-reactant, etchant, by-product or radical that it may meet. Such reactions run where doses overlap, and are only analogues of those on a surface. The reaction was listed by rule, so the same pair may react faster in another way, and its molecules may never have been made. Each is taken as a monomer, though some, such as BH3 and many of Al's, dimerise. Formulas show which atoms are joined, and no multiple bonds.", "method": {"program": "PySCF 2.15.1, in Gaussian basis sets with density fitting. Elements beyond Kr have scalar-relativistic core potentials, and lighter ones no relativity.", "search": "The learned potential OrbMol-v2 searched each molecule's shapes, conformers and spins. It sought the path from random guesses with the bonds half made, and by drawing the free molecules together, and followed each saddle down on both sides. Isomers of one complex are taken to interconvert freely.", "structures": "The lowest few forms of each molecule and the lowest path's saddles were relaxed in ωB97X-D3(BJ), in def2-TZVP with def2-SVP on C and H. So were that path's intermediates, and the reactants' complex and the deepest one where the potential binds them by over 34 kJ/mol, in one whole spin. That functional also gave the harmonic vibrations (by finite differences), the dipoles, the Mayer bond orders and the Hirshfeld charges, whose free atoms are spherical, spin-restricted Hartree–Fock ones.", "energies": "Single points on those structures in def2-TZVPD, with no counterpoise correction. ωB97M-V is the main method, and each molecule has the spin that is lowest in it. Open shells are unrestricted, and so is a singlet saddle, pair's complex or molecule with a partly filled d shell, where ωB97X-D3(BJ) finds that lower. Those states were tested for stability only in that functional, from which the others start. The d⁰ molecules of Cr, Ru and Os were tested too, unless a doubt says otherwise, but are taken as open shells only where all four functionals prefer that by 8 kJ/mol or more, since exact exchange favours it. Other singlet molecules are restricted and untested. r²SCAN has no exact exchange, and usually puts barriers too low. Spin–orbit coupling is left out, but for the levels of free O, OH and halogen atoms, which are from separate first-order PBE0 runs in our DFT code.", "CCSD(T)": "On restricted Hartree–Fock orbitals with a frozen core, in def2-TZVPP, plus MP2's change on going to def2-QZVPP. It isn't extrapolated to a complete basis. Transition metals' outer s and p shells, and the d shells of Ga to Br and In to I, are correlated in these valence bases with no counterpoise correction, which overbinds their saddles and complexes (by up to 26 kJ/mol, or 39%, in a few tests in MP2).", "thermal_terms": "Ideal gases at 1 bar, of rigid rotors with unscaled harmonic vibrations, each in one conformer. The entropy of modes under about 100 cm⁻¹ is damped by Grimme's formula. All the methods share these terms.", "rates": "Transition-state theory from the free reactants over each saddle, with Eckart's tunnelling. That is in series with their meeting, as hard spheres 5 Å across, and with the products' parting, by detailed balance with such a meeting (or for a single product, with its falling apart at kT/h). They're forward rates, in the limit of high pressure, with any complex in a steady state. An error of 10 kJ/mol changes one eightfold at 300 °C. The shared entropies' error can be tenfold too, and isn't in the spread."}, "known_errors": ["Against measurements on small molecules, ωB97M-V missed three of our five marks. Its reaction enthalpies are off by 7 kJ/mol on average (8%) in 27 cases with no transition metal, which passed, and by 20 (24%) in 14 with one, which missed. Its 16 rates of abstraction are off threefold on average, which passed. Its 12 other rates are off twentyfold, and their changes between like cases by 106%, which missed. The worst are its only two of transition metals: Ti(NMe2)4 with NH3 is ten million times too slow, for no known reason, and Fe(CO)4 with H2, which changes spin, 20,000 times too fast. Its 20 activation energies are off by 7 kJ/mol (42%), which missed. In that order CCSD(T), which lacks that Ti case, is off by 6%, 16%, elevenfold, eightfold and 21%. Four more cases have no calculated rate. Nearly all the rates are of silanes and germanes, and none is of Mo, W, Ru, Rh or Ir, nor of an exchange between centres, a silylation, an addition to an oxo or a transfer of O.", "In 47 random cases with a rate, most of them small, a separate search from other random starts gave one over ten times higher in 1 (2%), by 300,000 times, and over ten times lower in 2.", "DFT refines only the potential's lowest saddle for a stage, unless that fails. "], "molecules": {"RuF5": {"spin": "quartet", "reacting_bonds": ["Ru–F 1.83 Å, order 0.89"], "charges_e": ["Ru +1.02"], "dipole_D": 0.68, "symmetry_number": 4}, "HBr": {"spin": "singlet", "reacting_bonds": ["H–Br 1.42 Å, order 0.99"], "dipole_D": 0.95, "symmetry_number": 1}, "RuBrF4": {"spin": "quartet", "reacting_bonds": ["Ru–Br 2.29 Å, order 1.26"], "charges_e": ["Ru +0.87"], "dipole_D": 1.57, "symmetry_number": 4}, "HF": {"spin": "singlet", "reacting_bonds": ["H–F 0.93 Å, order 0.97"], "dipole_D": 1.9, "symmetry_number": 1}}, "reaction_enthalpy_at_298_K_kJ_mol": {"ωB97M-V": -81.8, "PW6B95-D3(BJ)": -92.3, "PBE0-D3(BJ)": -89.7, "r²SCAN-D4": -76.8, "CCSD(T)": -99.3, "range": "22.5 kJ/mol, 26% of their mean size", "signs": "agree"}, "of_which_zero_point_kJ_mol": 4.7, "reaction_entropy_at_298_K_J_mol_K": -4.9, "ωB97M-V_reaction_free_energy_at_1_bar_kJ_mol": {"100 °C": -80.0, "200 °C": -79.5, "300 °C": -79.0, "400 °C": -78.6}, "paths": [{"whole_spin": "quartet", "tries": 240, "path": "The lowest found. A lower one may exist.", "stages": [{"saddle_between": "the reactants' complex and the products' complex, by descents in DFT", "imaginary_mode_cm-1": "785i", "enthalpy_over_the_free_reactants_at_298_K_kJ_mol": {"ωB97M-V": -55.9, "PW6B95-D3(BJ)": -57.2, "PBE0-D3(BJ)": -63.3, "r²SCAN-D4": -72.8, "CCSD(T)": -62.5, "range": "16.9 kJ/mol, 27% of their mean size", "signs": "agree"}, "of_which_zero_point_kJ_mol": 1.3, "entropy_at_298_K_J_mol_K": -148.6, "parting": ["Ru–F 1.96 Å, order 0.58", "H–Br 1.57 Å, order 0.67"], "forming": ["Ru–Br 2.57 Å, order 0.70", "H–F 1.37 Å, order 0.23"], "charge_on_the_first_reactants_atoms_e": -0.16, "spin_on_them": 2.99, "structure_Å": "Ru 0.00 0.00 0.00; F 0.21 -1.08 1.46; F -0.06 1.08 -1.47; F 1.21 1.29 0.84; F -0.85 -1.32 -0.89; F -1.48 0.76 0.70; Br 2.38 -0.65 -0.70; H 2.23 0.60 0.23"}], "lowest_complexes_found": [{"what": "the reactants' complex", "enthalpy_over_the_free_reactants_at_298_K_kJ_mol": {"ωB97M-V": -75.4, "PW6B95-D3(BJ)": -74.2, "PBE0-D3(BJ)": -74.7, "r²SCAN-D4": -80.6, "range": "6.4 kJ/mol, 8% of their mean size", "signs": "agree"}, "entropy_at_298_K_J_mol_K": -126.4, "parting": ["Ru–F 1.84 Å, order 0.83", "H–Br 1.43 Å, order 0.94"], "forming": ["Ru–Br 2.64 Å, order 0.53", "H–F 2.58 Å, order 0.00"], "charge_on_the_first_reactants_atoms_e": -0.3, "spin_on_them": 3.0}]}], "rates": {"°C": [100, 200, 300, 400], "log10_rate_constant_cm3_per_molecule_and_s": {"ωB97M-V": [-9.5, -9.5, -9.5, -9.7], "PW6B95-D3(BJ)": [-9.5, -9.5, -9.5, -9.6], "PBE0-D3(BJ)": [-9.5, -9.5, -9.5, -9.5], "r²SCAN-D4": [-9.5, -9.5, -9.4, -9.4], "CCSD(T)": [-9.5, -9.5, -9.5, -9.5], "range": [0.0, 0.0, 0.1, 0.3]}, "ωB97M-V_log10_chance_per_collision": [0.0, 0.0, -0.1, -0.3], "ωB97M-V_limited_at_300_°C_by": "the reactants' meeting, so this is only a ceiling, and the need to line up can make the real rate far lower", "ωB97M-V_tunnelling_factor_at_the_highest_saddle": [1.0, 1.0, 1.0, 1.0]}, "doubts": ["Some of these results are doubtful; see the notes after them."], "notes_on_the_results": {"doubts": ["Its highest saddle lies below the free reactants in electronic energy, where transition-state theory overstates the rate. No barrier was sought on the way into the complex before it."]}, "run_times": ["search over shapes, conformers and spins, with the learned potential OrbMol-v2, 4 runs (2 to 6 atoms): 12 to 32 s each on 4 vCPUs (AMD EPYC).", "ωB97X-D3(BJ) relaxations and vibrations, and single points in four functionals, in PySCF, 2 runs (6 atoms): 4,537 to 8,080 s each on 16 vCPUs (AMD EPYC).", "ωB97X-D3(BJ) relaxations and vibrations, and single points in four functionals, in PySCF, 2 runs (2 atoms): 10 s each on 4 vCPUs (AMD EPYC).", "search for a reaction's path, with the learned potential OrbMol-v2, 2 runs (8 atoms): 204 to 343 s each on 16 vCPUs (AMD EPYC).", "ωB97X-D3(BJ) saddle search and vibrations, and single points in four functionals, in PySCF (8 atoms): 1,613 s on 8 vCPUs (AMD EPYC).", "ωB97X-D3(BJ) relaxation of a complex, its vibrations, and single points in four functionals, in PySCF (8 atoms): 803 s on 8 vCPUs (AMD EPYC).", "CCSD(T) in a triple-zeta basis, and MP2 in that and a quadruple-zeta one, in PySCF (8 atoms): 7,169 s on 32 vCPUs (Intel Xeon).", "CCSD(T) in a triple-zeta basis, and MP2 in that and a quadruple-zeta one, in PySCF, 2 runs (6 atoms): 1,750 to 3,460 s each on 16 vCPUs (AMD EPYC, Intel Xeon).", "CCSD(T) in a triple-zeta basis, and MP2 in that and a quadruple-zeta one, in PySCF, 2 runs (2 atoms): 4 to 6 s each on 4 vCPUs (AMD EPYC)."]}